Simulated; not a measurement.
{"title": "Diffusion of S through NbO-type WN, as an interstitial", "series": ["Light impurities in NbO-type WN, between the sites", "S in conducting nitrides, between the sites"], "method": "Plane-wave PAW DFT in VASP 6.6.1, in a neutral periodic cell of the ideal crystal, of fixed size, with no spin–orbit coupling. The supercells have no spin, though PBEsol tested the guest's main structures for a moment. The learned potentials PET-OMat-S 1.0 and PET-MAD-S 1.6 proposed structures and shaped the optimiser's steps, and give none of the values. r²SCAN relaxed them with quicker settings: a coarse 2×2×2 k-mesh, a smearing of 0.2 eV, a cutoff of 400 eV, and softer PAW datasets, some with fewer semicore shells. Those also gave the guest's force constants, by central differences with the host held still. Its final energies are single points at 500 eV, with the recommended or harder datasets, on a 5×5×5 mesh in the coarse mesh's density (Harris's energy), extrapolated from a smearing of 0.1 eV to none. For those each structure was given any symmetry that it had within 0.1 Å, and stretched to those datasets' lattice, which was relaxed at 800 eV. r²SCAN+rVV10, PBEsol and RPBE gave single points at those structures on the coarse mesh, stretched to each one's own lattice (for r²SCAN+rVV10 only to first order, by the pressure), and take r²SCAN's correction for the mesh and its force constants. Each relaxed its own gases and elements.", "search": "Between them the potentials found 63 forms and tried 228 paths. r²SCAN's runs on those that could matter numbered 65 for single points, 2 for relaxations and 5 for searches for saddles. Each new saddle that converged was followed down to its ends. Twenty random cases were searched again, harder and from another seed but with the same potentials. They gave no path that was over 0.02 eV (1%) lower. The guest may push out a host atom that stays near, but the crystal has no other defect. In a real film, grain boundaries are often much faster than the lattice.", "definitions": "A migration barrier is the highest saddle of the lowest path found on which the guest can travel without end in those directions, over its lowest form. Directions are on the conventional cell's three axes. The diffusivity is a lone interstitial's, from harmonic transition-state theory for each hop found, summed over the crystal's network of them. It counts only the guest's own vibrations, and leaves out the host's, tunnelling, recrossing, expansion, melting and changes of phase. The theory fails where a barrier is under a few kT, and an error of 0.1 eV is 0.75 decades at 400 °C. The activation energy and D₀ are those of the tangent to ln D against 1/kT. The permeability is the interstitials' steady flux times a film's thickness, with 1 bar of each named gas on one side and no guest on the other. It assumes a dilute solution, surfaces in equilibrium with the gases, and that no compound of the guest forms, so under a reactive gas it's only a coefficient, to be scaled down to the guest's real activity. A relaxation volume is the defect's swelling of the crystal at a fixed shape: the rise in the cell's pressure times its volume, over the bulk modulus for an even scaling of the perfect crystal. A free crystal's can differ much where the crystal is anisotropic or its atoms shift under pressure, and a small one even in sign. The strain energy is roughly what the even swelling would release, and hasn't been taken off.", "known_errors": "We found no sound measurement for this sort of guest and host, so these values are unchecked. In tests, a still finer mesh moved barriers by up to 0.04 eV (3%) in eight cases, harder datasets at 600 eV by up to 0.01 eV (1%) in six, and a self-consistent density by as much in five. The fine mesh's own correction can be 0.2 eV (about 10%), so the path that the coarse one chose may not be quite the lowest. The cell's size wasn't tested. Relaxation volumes come from the coarse mesh, and were up to 12% off for five interstitials, and probably about 20% for copper's vacancy, though one doubtful test gave 50%. A hop that seemed to lie well under the highest had only one single point, which can miss its top.", "doubts": ["Some of these results are doubtful; see the notes after them."], "host": {"name": "NbO-type WN", "structure": "NbO type, which is rock salt with ordered vacancies on a quarter of both sites", "space_group": "Pm-3m (221)", "r²SCAN lattice constants, Å": [4.107, 4.107, 4.107], "r²SCAN bulk modulus, under a uniform stretch with no relaxation, GPa": 372, "supercell": "96 sites, about 12 Å or more from their images", "formation energy, eV per atom": {"r²SCAN": -0.45, "r²SCAN+rVV10": -0.51, "PBEsol": -0.54, "RPBE": -0.23}, "r²SCAN mean Bader charges, e": {"W": 1.46, "N": -1.46}}, "traps": "In r²SCAN, the N vacancy binds this guest by 3.32 eV. In r²SCAN, the W vacancy binds this guest by 3.57 eV. That vacancy isn't a plain one: with the guest a host atom leaves its site. With vacancies in equilibrium, r²SCAN has at most about 10^-1 of the guests as interstitials at 400 °C. So a measured diffusivity would be that much lower, unless the guest moves faster with vacancies, which wasn't calculated. Such traps lower the effective diffusivity, but not the steady permeation by interstitials.", "values": {"migration barrier in all three dimensions, eV": {"static": {"r²SCAN": 4.83, "r²SCAN+rVV10": 4.76, "PBEsol": 4.18, "RPBE": 4.16}, "with zero-point energies": {"r²SCAN": 4.81, "r²SCAN+rVV10": 4.73, "PBEsol": 4.16, "RPBE": 4.14}}, "agreement": "r²SCAN, r²SCAN+rVV10, PBEsol and RPBE put the lowest static barrier from 4.16 to 4.83 eV, a spread of 14% of r²SCAN's value.", "diffusivity": {"log₁₀ D, with D in m²/s": {"100 °C": {"r²SCAN": -71.9, "r²SCAN+rVV10": -71.1, "PBEsol": -63.3, "RPBE": -62.9}, "400 °C": {"r²SCAN": -43.0, "r²SCAN+rVV10": -42.6, "PBEsol": -38.2, "RPBE": -38.0}, "800 °C": {"r²SCAN": -29.6, "r²SCAN+rVV10": -29.3, "PBEsol": -26.6, "RPBE": -26.4}}, "activation energy at 400 °C, eV": {"r²SCAN": 4.81, "r²SCAN+rVV10": 4.74, "PBEsol": 4.16, "RPBE": 4.14}, "log₁₀ D₀ at 400 °C, with D₀ in m²/s": {"r²SCAN": -6.9, "r²SCAN+rVV10": -7.1, "PBEsol": -7.1, "RPBE": -6.9}}, "log₁₀ of the permeability, in atoms m⁻¹ s⁻¹": {"under S₂": {"100 °C": {"r²SCAN": -78.1, "r²SCAN+rVV10": -74.8, "PBEsol": -67.0, "RPBE": -75.2}, "400 °C": {"r²SCAN": -35.6, "r²SCAN+rVV10": -33.9, "PBEsol": -29.5, "RPBE": -34.0}, "800 °C": {"r²SCAN": -15.8, "r²SCAN+rVV10": -14.8, "PBEsol": -12.1, "RPBE": -14.8}}, "under H₂S and H₂": {"100 °C": {"r²SCAN": -86.0, "r²SCAN+rVV10": -82.7, "PBEsol": -76.9, "RPBE": -82.6}, "400 °C": {"r²SCAN": -38.9, "r²SCAN+rVV10": -37.2, "PBEsol": -34.0, "RPBE": -37.0}, "800 °C": {"r²SCAN": -17.0, "r²SCAN+rVV10": -16.0, "PBEsol": -13.9, "RPBE": -15.8}}}}, "the lowest form, in r²SCAN": {"form": "The guest is on a site of N, 0.0 Å from its centre. An atom of N (3.0 Å from the guest) lies off the sites, or shares one.", "guest's nearest atoms' distances, Å": {"W": [2.25, 2.25, 2.27, 2.27], "N": [2.92, 2.92, 2.92, 2.92, 2.93, 2.93, 2.93, 2.93]}, "guest's Bader charge, e": -1.01, "guest's Bader volume, Å³": 15.4, "quanta of the guest's vibrations, meV": [19, 63, 70], "relaxation volume, Å³": 14.1, "strain energy of the fixed cell, eV": 0.21, "atoms around the guest (x y z from it, Å)": "W -2.25 0.00 0.18; W 0.18 0.00 -2.25; W -0.04 0.00 2.27; W 2.27 0.00 -0.04; N -0.01 -2.05 2.08; N 2.08 2.05 -0.01; N 2.08 -2.05 -0.01; N -0.01 2.05 2.08; N -2.09 -2.05 0.00; N 0.00 2.05 -2.09; N 0.00 -2.05 -2.09; N -2.09 2.05 0.00; N -2.09 0.00 -2.09"}, "the highest saddle for travel in all three dimensions, in r²SCAN": {"on a hop in which": "an atom of N moves 1.2 Å", "form": "The guest lies 0.98 Å from the nearest site, which is one of N. Site with no atom of its own within 0.7 Å: N (1.0 Å from the guest). An atom of N (2.0 Å from the guest) lies off the sites, or shares one.", "guest's nearest atoms' distances, Å": {"N": [2.03, 2.33, 2.33, 2.55, 2.55], "W": [2.35, 2.35, 2.46, 2.46]}, "guest's Bader charge, e": -0.5, "guest's Bader volume, Å³": 12.8, "quanta of the guest's vibrations, meV": [34, 45, 47], "relaxation volume, Å³": 12.8, "strain energy of the fixed cell, eV": 0.17, "atoms around the guest (x y z from it, Å)": "N -0.65 1.81 0.65; N -0.12 -1.12 -2.05; N 2.05 -1.12 0.12; W -0.13 1.05 -2.10; W 2.10 1.05 0.13; W -2.29 0.89 0.07; W -0.07 0.89 2.29; N -2.28 -1.14 0.10; N -0.10 -1.14 2.28; W 1.97 -1.11 -1.97; N -0.11 -3.11 0.11; W -2.19 -1.11 -2.02; W 2.02 -1.11 2.19; W -2.21 -1.11 2.21"}, "path": {"about": "These hops can be repeated without end, with any steps between forms that differ by under 0.35 Å, which are taken to have no barrier and aren't listed. Energies here are r²SCAN's with the quicker settings, which can be 0.1 eV or more off, over form A, which is the lowest. A form with no energy wasn't fully relaxed in DFT, and its shape may be a learned potential's.", "forms": {"A": {"energy, eV": 0.0, "form": "The guest is on a site of N, 0.0 Å from its centre. An atom of N (3.0 Å from the guest) lies off the sites, or shares one.", "guest's nearest atoms' distances, Å": {"W": [2.25, 2.25, 2.27, 2.27], "N": [2.92, 2.92, 2.92, 2.92, 2.93, 2.93, 2.93, 2.93]}}, "B": {"energy, eV": null, "form": "The guest lies 0.98 Å from the nearest site, which is one of N. Site with no atom of its own within 0.7 Å: N (1.0 Å from the guest). An atom of N (2.3 Å from the guest) lies off the sites, or shares one.", "guest's nearest atoms' distances, Å": {"N": [2.34, 2.37, 2.38, 2.5, 2.5], "W": [2.37, 2.38, 2.43, 2.43]}}, "C": {"energy, eV": null, "form": "The guest lies 1.12 Å from the nearest site, which is one of N.", "guest's nearest atoms' distances, Å": {"N": [1.82]}}, "D": {"energy, eV": null, "form": "The guest lies 1.41 Å from the nearest site, which is one of N.", "guest's nearest atoms' distances, Å": {"N": [1.75, 2.24, 2.24], "W": [2.28]}}}, "hops": [{"from": "A", "to": "B", "in which": "an atom of N moves 2.04 Å", "top, eV": 4.58}, {"from": "B", "to": "C", "in which": "an atom of N moves 1.2 Å", "top, eV": 4.65}, {"from": "C", "to": "D", "top, eV": null, "note": "No saddle was shown to join these forms. The path is a learned potential's or a straight one, which DFT checked only by single points."}, {"from": "D", "to": "C", "top, eV": null, "note": "No saddle was shown to join these forms. The path is a learned potential's or a straight one, which DFT checked only by single points."}, {"from": "C", "to": "B", "in which": "an atom of N moves 1.2 Å", "top, eV": 4.65}, {"from": "B", "to": "A", "in which": "an atom of N moves 2.04 Å", "top, eV": 4.58}]}, "notes_on_the_results": {"doubts": ["This crystal has empty places, and in the lowest interstitial at least one of its atoms has left its own site, which may take a high barrier. By the quicker settings, the guest in the undisturbed crystal lies about 0.4 eV higher, and would have a higher solution energy, a stronger binding to vacancies and perhaps a lower barrier, by up to that much.", "At a limiting saddle it's mostly the host's atoms that move, so its prefactor assumes a quantum of 20 meV for them.", "So high a barrier has many rival paths, and may be too high."]}, "run_times": ["a perfect crystal, relaxed in r²SCAN in VASP, 3 runs (1 to 6 atoms): 75 to 415 s each on 32 vCPUs (AMD EPYC).", "a perfect crystal, relaxed in PBEsol in VASP, 2 runs (1 to 6 atoms): 55 to 109 s each on 32 vCPUs (AMD EPYC).", "a perfect crystal, relaxed in RPBE in VASP, 2 runs (1 to 6 atoms): 168 to 188 s each on 32 vCPUs (AMD EPYC).", "a perfect crystal, relaxed in r²SCAN+rVV10 in VASP, 2 runs (1 to 6 atoms): 73 to 269 s each on 32 vCPUs (AMD EPYC).", "a reference gas, relaxed in r²SCAN in VASP, with its vibrations, 4 runs (2 to 3 atoms): 197 to 384 s each on 16 vCPUs (AMD EPYC).", "a reference gas, relaxed in PBEsol in VASP, with its vibrations, 4 runs (2 to 3 atoms): 131 to 232 s each on 16 vCPUs (AMD EPYC).", "a reference gas, relaxed in RPBE in VASP, with its vibrations, 4 runs (2 to 3 atoms): 90 to 222 s each on 16 vCPUs (AMD EPYC, Intel Xeon).", "a reference gas, relaxed in r²SCAN+rVV10 in VASP, with its vibrations, 4 runs (2 to 3 atoms): 550 to 1,448 s each on 16 vCPUs (AMD EPYC, Intel Xeon).", "single points in r²SCAN and r²SCAN+rVV10 in VASP, with Bader charges by critic2, and r²SCAN's levels on the fine mesh, 5 runs (96 to 97 atoms): 2,081 to 5,103 s each on 32 vCPUs (AMD EPYC, Intel Xeon).", "a PBEsol single point in VASP, on the coarse mesh, 5 runs (96 to 97 atoms): 477 to 918 s each on 16 vCPUs (AMD EPYC, Intel Xeon).", "a RPBE single point in VASP, on the coarse mesh, 5 runs (96 to 97 atoms): 807 to 1,272 s each on 16 vCPUs (AMD EPYC, Intel Xeon).", "a search for forms and paths with the learned potential PET-OMat-S 1.0, which only proposes structures (97 atoms): 1,324 s on 8 vCPUs (AMD EPYC).", "a search for forms and paths with the learned potential PET-MAD-S 1.6, which only proposes structures (97 atoms): 3,612 s on 8 vCPUs (AMD EPYC).", "the choice of the next runs, with any further paths from the learned potential PET-OMat-S 1.0, 8 runs: 3 to 14 s each on 4 vCPUs (AMD EPYC, Intel Xeon).", "a r²SCAN single point in VASP, to screen a proposed structure, 65 runs (97 atoms): 431 to 1,163 s each on 16 vCPUs (AMD EPYC, Intel Xeon).", "a r²SCAN relaxation in VASP, with the guest's force constants, 2 runs (97 atoms): 2,331 to 3,751 s each on 32 vCPUs (AMD EPYC).", "a r²SCAN search for a saddle in VASP, with the guest's force constants and a descent to its ends, 4 runs (97 atoms): 4,727 to 9,522 s each on 32 vCPUs (AMD EPYC, Intel Xeon).", "a r²SCAN search for a saddle in VASP, from an elastic band, with the guest's force constants and a descent to its ends (97 atoms): 7,873 s on 32 vCPUs (AMD EPYC).", "PBEsol single points in VASP, with and without spin, 2 runs (97 atoms): 1,366 to 1,520 s each on 16 vCPUs (AMD EPYC, Intel Xeon)."]}